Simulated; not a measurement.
{"subject": "Segregation of Ru to the Σ5 (310)[001] symmetric tilt boundary of Mo (bcc)", "series": ["Guests at the Σ5 (310)[001] symmetric tilt boundary of Mo (bcc), in which the guest changes", "Ru at the grain boundaries of Mo (bcc), in which the boundary changes", "Ru at the Σ5 (310)[001] symmetric tilt boundary of bcc metals, in which the host changes"], "method": "Plane-wave PAW r²SCAN, at a cutoff of 450 eV, with no spin–orbit coupling, zero-point energy or entropy. The periodic cell has 130 sites and one guest for every 0.78 nm² of the boundary, 9.3 Å from its images. Its size is fixed, and its second boundary, whose atoms are held, is 13.2 Å away. The learned potential PET-MAD proposed forms at the boundary from 19 starts. r²SCAN relaxed 6 of those forms, mostly the likeliest to be lowest. The perfect crystal, in a cell of 128 sites, was searched likewise. The starts had the guest both on sites and in holes, and an atom that it replaces goes to the perfect crystal. A guest beside a vacancy wasn't tried, and a large one may lie lower there. Relaxations ran to 0.015 eV/Å, looser than the program's default, on 5 k-points with a Gaussian smearing of 0.25 eV. Each energy is a single point on 26 k-points, at a smearing of 0.15 eV, with a search for lower electronic states, extrapolated to no smearing. In those the program solves a few k-points and interpolates to the rest, which isn't its default, and the search's trials take a coarser mesh. The other cells' meshes are about as dense. The other methods are such single points on r²SCAN's lowest structures, scaled to their own volume of Mo: PBEsol (360 eV, lengths × 0.9932) and RPBE (360 eV, lengths × 1.008). Neighbours are an element's atoms up to 1.25 times as far as its nearest. A segregation energy is a form's energy less that of the guest's lowest form in the perfect crystal, so a negative one means that the boundary binds it. Whether the guest would dissolve or precipitate isn't tested.", "known_errors": "In our tests on 14 cases in metals, twice the area moved the lowest segregation energy by 0.04 eV on average (6% of the mean size, and at most 0.20 eV), and the change in the work of separation by 0.05 eV on average (5% of the mean size, and at most 0.39 eV). Harder searches on other potentials found a form over 0.05 eV lower, in the bulk or at the boundary, in none of 40 random cases, and on the faces in 1 of 40.", "lab_check": "This sort missed its lab check, of segregation energies in metals. Differences between guests' enthalpies in one metal were off by 0.43 eV, or 139% of their measured size. The median of three of our higher-energy boundaries stood for a polycrystal. Ours is the lowest site's energy at 0 K, while a measurement is made hot, and averages over many sites.", "clean_boundary": {"method": "r²SCAN", "crystal": "bcc", "sigma": 5, "disorientation_deg": 36.87, "energy_J_m2": 1.835, "excess_volume_A": 0.24, "work_of_separation_J_m2": 4.91, "roomiest_hole_radius_A": 2.19, "roomiest_hole_radius_in_the_bulk_A": 1.76, "repeat_in_coincidence_cells": 1, "found_by": "A search of 1,734 trials on interatomic potentials, ranked by the learned PET-MAD, varied the grains' slide, the boundary's number of atoms and its repeat, at the crystal's composition. r²SCAN relaxed the lowest candidates, and this is the lowest of those that ended soundly, or the simplest that ties with it."}, "in_the_perfect_crystal": [{"form": "in place of Mo", "r²SCAN": {"site_without_the_guest": {"neighbours": "14 Mo at a mean 2.91 Å", "Voronoi_volume_A3": 15.6}, "guest_to_neighbours_A": {"Mo": [2.74, 2.74, 2.74, 2.74, 2.74, 2.74, 2.74, 2.74, 3.12, 3.12, 3.12, 3.12, 3.12, 3.12]}, "guest_Voronoi_volume_A3": 15.7, "largest_move_of_the_host_A": 0.03, "guest_Bader_charge_e": -0.86}}], "at_the_boundary": [{"form": "in place of Mo, 1.2 Å from the plane", "such_places_per_nm2": 12.74, "r²SCAN": {"site_without_the_guest": {"neighbours": "11 Mo at a mean 2.87 Å", "Voronoi_volume_A3": 16.4}, "guest_to_neighbours_A": {"Mo": [2.5, 2.62, 2.64, 2.65, 2.69, 2.75, 3.03, 3.07, 3.08, 3.11]}, "guest_Voronoi_volume_A3": 16.1, "largest_move_of_the_host_A": 0.07, "guest_Bader_charge_e": -0.82, "segregation_energy_eV": -0.68}}, {"form": "in place of Mo, on the plane (the roomiest site)", "such_places_per_nm2": 6.37, "r²SCAN": {"site_without_the_guest": {"neighbours": "12 Mo at a mean 2.95 Å", "Voronoi_volume_A3": 17.3}, "guest_to_neighbours_A": {"Mo": [2.58, 2.59, 2.71, 2.72, 2.93, 2.94, 3.04, 3.04, 3.12, 3.12, 3.21, 3.22]}, "guest_Voronoi_volume_A3": 17.2, "largest_move_of_the_host_A": 0.04, "guest_Bader_charge_e": -0.75, "segregation_energy_eV": -0.51}}, {"form": "in place of Mo, 2.1 Å from the plane", "such_places_per_nm2": 12.74, "r²SCAN": {"site_without_the_guest": {"neighbours": "13 Mo at a mean 2.90 Å", "Voronoi_volume_A3": 16.0}, "guest_to_neighbours_A": {"Mo": [2.64, 2.65, 2.67, 2.71, 2.71, 2.71, 2.86, 3.04, 3.04, 3.04, 3.11, 3.13, 3.17]}, "guest_Voronoi_volume_A3": 15.8, "largest_move_of_the_host_A": 0.12, "guest_Bader_charge_e": -0.88, "segregation_energy_eV": -0.45}}, {"form": "in place of Mo, 3.1 Å from the plane (the tightest site)", "such_places_per_nm2": 12.74, "r²SCAN": {"site_without_the_guest": {"neighbours": "13 Mo at a mean 2.88 Å", "Voronoi_volume_A3": 15.6}, "guest_to_neighbours_A": {"Mo": [2.66, 2.71, 2.73, 2.73, 2.73, 2.74, 2.76, 2.77, 3.1, 3.11, 3.11, 3.14, 3.15, 3.32]}, "guest_Voronoi_volume_A3": 15.6, "largest_move_of_the_host_A": 0.04, "guest_Bader_charge_e": -0.85, "segregation_energy_eV": -0.05}}, {"form": "interstitial, on the plane", "such_places_per_nm2": 6.37, "r²SCAN": {"nearest_site_of_the_clean_cell_A": 1.9, "guest_to_neighbours_A": {"Mo": [2.37, 2.38, 2.53, 2.53, 2.58, 2.58, 2.63, 2.63, 2.91]}, "guest_Voronoi_volume_A3": 13.2, "largest_move_of_the_host_A": 0.49, "guest_Bader_charge_e": -1.05, "segregation_energy_eV": 0.89}}, {"form": "interstitial, 0.7 Å from the plane", "such_places_per_nm2": 12.74, "r²SCAN": {"nearest_site_of_the_clean_cell_A": 1.26, "guest_to_neighbours_A": {"Mo": [2.37, 2.38, 2.48, 2.62, 2.62, 2.76, 2.78, 2.84]}, "guest_Voronoi_volume_A3": 14.5, "largest_move_of_the_host_A": 1.15, "guest_Bader_charge_e": -0.9, "segregation_energy_eV": 0.94}}], "lowest_form": {"segregation_energy_eV": {"r²SCAN": -0.68, "PBEsol": -0.66, "RPBE": -0.65}, "agreement": "The methods agree on the sign. In r²SCAN, PBEsol and RPBE the boundary binds the guest. They span 0.03 eV, or 4% of the largest."}, "cohesion": {"method": "The cell is parted at the weakest cut that was found for the clean boundary (others may be as weak) by 13 Å of vacuum, with a dipole correction, and relaxed. The change in the work of separation is the guest's energy on the faces less that in its lowest form at the boundary (Rice and Wang's measure), so a positive one strengthens it and a negative one embrittles it. This is ideal brittle parting, with no plasticity, and it matters only as far as the guest gathers there. r²SCAN relaxed 3 of the potential's forms on the faces.", "lab_check": "This sort passed its lab check, of the sign of a guest's effect on cohesion in metals. Most of those measurements are loose, and the size of the change is unchecked.", "with_the_guest_in_its_lowest_form_on_or_just_under_either_face": {"form": "added, 0.8 Å beyond the outermost plane of a face", "r²SCAN": {"guest_to_neighbours_A": {"Mo": [2.51, 2.51, 2.6, 2.6, 2.79]}, "largest_move_of_the_host_A": 0.09, "guest_Bader_charge_e": -0.83, "change_in_work_function_eV": 0.1, "segregation_energy_eV": -0.93}, "change_in_work_of_separation_eV_per_guest": {"r²SCAN": -0.24, "PBEsol": -0.14, "RPBE": -0.28}, "at_this_coverage": {"r²SCAN": {"J_m2": -0.05, "percent_of_the_clean_work": -1.0}}, "agreement": "The methods agree on the sign. In r²SCAN, PBEsol and RPBE it lowers the work of separation of the boundary. They span 0.14 eV, or 50% of the largest."}, "with_the_guest_left_where_that_cut_finds_it": {"form": "in place of Mo, in the outermost plane of a face", "r²SCAN": {"site_without_the_guest": {"neighbours": "7 Mo at a mean 2.79 Å"}, "guest_to_neighbours_A": {"Mo": [2.55, 2.55, 2.58, 2.58, 2.8, 3.09, 3.09]}, "largest_move_of_the_host_A": 0.08, "guest_Bader_charge_e": -0.79, "change_in_work_function_eV": 0.07, "segregation_energy_eV": -0.88}, "change_in_work_of_separation_eV_per_guest": {"r²SCAN": -0.2, "PBEsol": -0.17, "RPBE": -0.22}, "at_this_coverage": {"r²SCAN": {"J_m2": -0.04, "percent_of_the_clean_work": -0.8}}, "agreement": "The methods agree on the sign. In r²SCAN, PBEsol and RPBE it lowers the work of this parting, which isn't the easiest. They span 0.05 eV, or 23% of the largest."}}, "structure": {"about": "The lowest form at the boundary, relaxed in r²SCAN, in Å, from the guest outwards. The boundary is normal to z.", "cell": [[7.877, 4.982, 0.0], [-7.877, 4.982, 0.0], [0.0, 0.0, 26.391]], "atoms": "Ru 0.00 0.00 0.00; Mo 0.73 -0.01 2.39; Mo -1.49 -1.98 -0.83; Mo -1.55 1.02 -1.87; Mo 1.61 1.01 -1.86; Mo -1.22 2.05 1.26; Mo 1.65 -2.03 -0.88; Mo 0.04 -1.00 -2.86; Mo 3.07 -0.01 0.06; Mo 0.05 2.96 -0.85; Mo 1.94 2.08 1.27; Mo -3.16 0.00 0.04; Mo 0.35 -2.91 1.22; Mo -2.40 -0.01 2.45; Mo -0.92 -2.00 3.37; Mo -2.79 -2.94 1.24; Mo 0.04 1.99 -3.84; Mo -3.10 -1.00 -2.86; Mo -3.10 2.98 -0.87; Mo 0.02 -3.98 -1.86; Mo 3.19 -1.00 -2.86; Mo 2.23 -1.98 3.34; Mo 0.66 2.99 3.35; Mo -0.89 1.01 4.35; Mo 3.92 0.00 2.44; Mo -4.37 2.04 1.24; Mo 2.25 1.01 4.34; Mo -1.54 0.01 -4.84; Mo -1.54 -2.98 -3.84; Mo 1.61 0.01 -4.84; Mo -2.49 2.98 3.34; Mo 1.61 -2.99 -3.85; Mo -4.69 1.00 -1.86; Mo -1.53 3.98 -2.87; Mo -4.66 -2.00 -0.86; Mo 4.74 1.00 -1.86; Mo -3.12 2.00 -3.86; Mo 3.19 2.00 -3.85; Mo 0.68 -0.99 5.35; Mo -4.06 -1.99 3.35; Mo 0.68 -3.96 4.35; Mo -2.48 -0.99 5.36; Mo -4.04 1.02 4.36; Mo -5.54 0.01 2.44; Mo 0.03 -1.99 -5.85; Mo 6.24 -0.01 0.05; Mo -6.35 0.00 0.05; Mo 3.82 -0.99 5.36; Mo 0.68 2.00 6.34; Mo -0.90 3.99 5.36; Mo -4.69 0.01 -4.85; Mo -1.54 2.99 -5.85; Mo 1.61 2.99 -5.85; Mo 4.76 0.01 -4.85; Mo 0.03 1.00 -6.85; Mo -3.12 -1.99 -5.85; Mo 3.18 -1.99 -5.85; Mo -6.26 -1.01 -2.86; Mo 5.41 1.01 4.35; Mo -0.90 -2.98 6.35; Mo -2.47 2.00 6.34; Mo 2.25 -2.98 6.34; Mo -0.90 0.01 7.34; Mo 7.07 0.01 2.44; Mo -3.12 1.00 -6.85; Mo 3.19 1.00 -6.85; Mo 2.25 0.01 7.33; Mo 3.83 2.00 6.34; Mo -5.63 -0.99 5.36; Mo -1.54 -0.98 -7.83; Mo 1.61 -0.98 -7.83; Mo -1.54 -3.98 -6.84; Mo -4.05 0.01 7.34; Mo 0.68 -1.99 8.34; Mo 0.03 4.00 -7.83; Mo -0.90 3.00 8.34; Mo -2.47 -1.99 8.35; Mo 5.41 0.01 7.33; Mo 2.26 3.00 8.34; Mo -4.69 -0.98 -7.83; Mo -1.55 1.99 -8.84; Mo 1.60 1.99 -8.84; Mo 4.76 -0.98 -7.83; Mo -7.84 0.01 -4.84; Mo 0.02 -2.99 -8.84; Mo -6.27 1.00 -6.85; Mo 3.83 -1.99 8.35; Mo 0.68 1.00 9.34; Mo -2.47 1.01 9.34; Mo 0.04 0.02 -9.83; Mo -3.13 -2.99 -8.84; Mo 3.83 1.00 9.34; Mo -0.89 -3.98 9.34; Mo -4.70 1.99 -8.84; Mo -7.20 0.01 7.34; Mo -3.11 0.02 -9.83; Mo 3.19 0.02 -9.84; Mo -0.89 -0.98 10.32; Mo 2.26 -0.98 10.32; Mo -5.62 1.00 9.34; Mo 1.51 -1.98 -10.76; Mo -1.64 -1.98 -10.76; Mo 0.68 4.00 10.32; Mo -4.04 -0.98 10.32; Mo -0.07 3.01 -10.76; Mo -0.88 1.99 11.33; Mo 3.09 3.01 -10.76; Mo -6.26 0.02 -9.83; Mo 5.41 -0.98 10.32; Mo 6.34 0.02 -9.83; Mo 2.27 1.99 11.33; Mo 0.69 -2.99 11.33; Mo 4.66 -1.98 -10.76; Mo -2.46 -2.99 11.33; Mo -1.22 0.97 -11.95; Mo 1.93 0.97 -11.95; Mo -4.04 1.99 11.33; Mo 0.67 0.02 12.33; Mo -2.48 0.02 12.33; Mo 0.36 -4.02 -11.95; Mo -4.37 0.97 -11.95; Mo 3.82 0.02 12.33; Mo 5.08 0.97 -11.95; Mo -0.80 -1.98 -13.14; Mo 2.35 -1.98 -13.14; Mo 0.78 3.01 -13.14; Mo -5.63 0.02 12.33; Mo -2.37 3.01 -13.14; Mo -3.95 -1.98 -13.14; Mo 6.98 0.02 12.33"}, "run_times": ["relaxations with the learned potential PET-MAD, which propose the guest's sites, 3 runs (128 to 130 atoms): 85 to 114 s each on 16 vCPUs (AMD EPYC, Intel Xeon).", "r²SCAN relaxation, 15 runs (128 to 131 atoms): 177 to 912 s each on 8 vCPUs (AMD EPYC).", "r²SCAN single point, with a search for lower electronic states, in the DFT code, 2 runs (128 to 130 atoms): 340 to 596 s each on 16 vCPUs (AMD EPYC).", "r²SCAN single point, with a search for lower electronic states, in the DFT code, 6 runs (128 to 131 atoms): 44 to 69 s each on one H200.", "PBEsol stresses of the perfect crystal, for its lattice, in the DFT code (1 atoms): 5 s on 16 vCPUs (AMD EPYC).", "PBEsol single point, with a search for lower electronic states, in the DFT code, 7 runs (128 to 131 atoms): 20 to 37 s each on one H200.", "RPBE stresses of the perfect crystal, for its lattice, in the DFT code (1 atoms): 4 s on 16 vCPUs (AMD EPYC).", "RPBE single point, with a search for lower electronic states, in the DFT code, 7 runs (128 to 131 atoms): 15 to 31 s each on one H200.", "r²SCAN single point, with a search for lower electronic states, in the DFT code, 4 runs (130 to 131 atoms): 53 to 75 s each on one H100.", "r²SCAN relaxation, 3 runs (130 to 131 atoms): 17 to 19 s each on one H200.", "r²SCAN relaxation (130 atoms): 27 s on one H100."]}